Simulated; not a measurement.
{"subject": "a clean grain boundary", "material": "Ge (diamond)", "boundary": "Σ3 (112)[1-10] symmetric tilt boundary", "method": "Plane-wave PAW DFT in our DFT code, at 0 K, without vibrations or spin–orbit coupling. The cell is a periodic bicrystal of 104 atoms, with two equivalent boundaries about 15 Å apart. r²SCAN relaxed its atoms (to 0.01 eV/Å, from a shaken start in place of the program's test for saddles) and its third vector, with the other two held at r²SCAN's bulk lattice. The boundary's energy is the bicrystal's excess over the perfect crystal, on the same k-points in the plane. The work of separation is the energy to part one boundary into two faces in the same repeat, so it has no plastic work and no larger reconstruction. The faces are as the cut leaves them, and may keep part of the boundary. r²SCAN relaxed the faces on a coarser mesh, and their energy is on the bicrystal's. The values in HSE06 and PBEsol are single points on r²SCAN's structures, scaled evenly to each method's own bulk volume. The bicrystal's mesh has 8 k-points (4 in HSE06), a Gaussian smearing of 0.01 eV is extrapolated to none, and the smooth cutoff's middle is 450 eV in r²SCAN, 300 eV in HSE06 and 450 eV in PBEsol. The search for lower electronic states was on for these energies.", "search": "Potentials only proposed the structures. 8,537 trials, many with annealing, varied the grains' slide and the boundary's number of atoms, in repeats of up to 3 coincidence cells. Most ran on Tersoff's and Kumagai's potentials for silicon, scaled to this lattice, and the learned potential PET-MAD ranked the best. The first two searches, which were independent, ended on the same energy. r²SCAN relaxed 2 candidates, and this is the lowest that ended soundly, or the simplest within 0.003 J/m² plus 0.7% of it. The cut is the weakest that the potential found among 72 flat and wavy ones, with the two weakest compared in r²SCAN.", "lab_check": "Our energies of semiconductors' boundaries have no lab check, as we found no usable measurement in Si or Ge.", "our_tests": "These are of samples from all our crystals. Of 62 boundaries searched again, about three times as long and from other seeds, 4 fell by 3 to 5% in energy and no other by over 1%. In 30, grains 1.7 times as thick changed the energy by 1.3% on average (at most 6.5%), and the excess volume by 0.03 Å (10% of its mean). Relaxing 13 again, with no symmetry and the program's own tolerances and test for saddles, left 12 within 0.5%, while one grain of the other transformed. On six, VASP's r²SCAN was within 3% of our DFT code's in the work of separation, and in the energy within 4%, or 0.003 J/m² for a twin of 0.02.", "doubts": ["Its work of separation is an upper bound, as a larger repeat or a further search may find a weaker cut."], "geometry": {"relation": "The upper grain is the lower one turned by 180° about the boundary's normal.", "disorientation_deg": 60.0, "lower_grain's_directions": {"x": "[1-10]", "y": "[11-1]"}, "r²SCAN_lattice_constants_A": [5.677, 5.677, 5.677], "in_series": ["symmetric tilt about [1-10], at 70.5° (the tilt angle, which is 0° on (001))", "symmetric tilt about [-111], at 60.0° (the tilt angle, which is 0° on (110))", "the misorientation of the (111) twin, on other planes through [1-10], at 90.0° (the plane's inclination to (111))"]}, "boundary_energy_J_m2": {"r²SCAN": 0.376, "HSE06": 0.33, "PBEsol": 0.314}, "work_of_separation_J_m2": {"r²SCAN": 2.02, "HSE06": 1.98, "PBEsol": 1.82}, "agreement": "The methods agree on the sign of the boundary's energy, and span 16% of r²SCAN's value. The methods agree on the sign of the work of separation, and span 10% of r²SCAN's value.", "r²SCAN_form": {"about": "A bond joins atoms within 3.07 Å. An atom is disturbed if its nearest shells, of twelve or more atoms, lie, as a root mean square, over a tenth of the shortest bond from their places in either grain. A hole's radius is the distance from its middle to the nearest nucleus. Counts are for one boundary.", "excess_volume_A3_per_A2": 0.42, "repeat_in_coincidence_cells": 2, "repeat's_area_A2": 78.9, "the_boundary's_plane_is": "no mirror or glide plane", "disturbed_atoms_per_nm2": 43.1, "net_bonds_missing_per_nm2": 0.0, "bonds_cut_in_separation_per_nm2": 10.1, "shortest_distances_A": {"bicrystal": {"Ge–Ge": 2.4}, "bulk": {"Ge–Ge": 2.46}}, "roomiest_hole's_radius_A": {"bicrystal": 3.22, "bulk": 2.46}}, "r²SCAN_sites": {"about": "The 12 most disturbed of the boundary's unlike sites, and then the bulk's.", "columns": ["element", "height_over_the_boundary_A", "in_each_repeat", "bonds", "shortest_bond_A", "mean_bond_A", "voronoi_volume_A3", "bader_charge_e"], "rows": [["Ge", 0.4, 2, 4, 2.47, 2.49, 25.8, 0.01], ["Ge", -1.8, 2, 4, 2.48, 2.52, 26.1, 0.02], ["Ge", -0.59, 1, 4, 2.42, 2.45, 22.8, -0.01], ["Ge", -0.61, 1, 4, 2.46, 2.48, 23.7, -0.01], ["Ge", 2.1, 2, 4, 2.47, 2.5, 25.1, -0.01], ["Ge", -0.19, 2, 4, 2.44, 2.46, 23.5, -0.01], ["Ge", 0.81, 1, 4, 2.48, 2.51, 25.6, 0.05], ["Ge", 0.85, 1, 4, 2.42, 2.46, 22.7, -0.02], ["Ge", -2.02, 2, 4, 2.45, 2.47, 24.9, -0.03], ["Ge", 2.04, 2, 4, 2.44, 2.46, 24.2, 0.0], ["Ge", -3.03, 1, 4, 2.44, 2.45, 23.0, -0.02], ["Ge", -3.08, 1, 4, 2.43, 2.45, 23.5, -0.01], ["Ge", "bulk", null, 4, 2.46, 2.46, 22.9, 0.0]]}, "band_edges_eV": {"about": "The bicrystal's levels are of its sampled k-points alone, which can miss their extremes by tenths of an eV, and a level within about 0.05 eV of an edge can't be told from it. The grains' edges are the perfect crystal's, aligned by the potentials at the atoms in their middles, and where the grains differ, the edge nearer to midgap is taken, and their offset alone narrows the cell's gap. A level beyond its edge, or a gap wider than the crystal's, comes from that sampling or the thin grains, and means only that no level was found in the gap there.", "r²SCAN": {"gap": 0.73, "the_perfect_crystal's_gap": 0.35, "highest_filled_level_over_the_valence_edge": -0.3, "lowest_empty_level_over_the_conduction_edge": 0.08}, "HSE06": {"gap": 1.02, "the_perfect_crystal's_gap": 0.71, "highest_filled_level_over_the_valence_edge": -0.28, "lowest_empty_level_over_the_conduction_edge": 0.02}}, "r²SCAN_other_forms": [{"repeat_in_coincidence_cells": 2, "boundary_energy_J_m2": 0.397, "excess_volume_A3_per_A2": 0.41}], "r²SCAN_structure": {"about": "The relaxed bicrystal, in Cartesian Å. One boundary lies at z = 15.49, and the other at about 0.", "cell": [[8.028, 0.0, 0.0], [4.014, 9.832, 0.0], [0.0, 0.0, 30.974]], "atoms": ["Ge 2.11 4.13 0.40", "Ge 5.92 4.13 0.40", "Ge 8.03 5.41 0.81", "Ge 4.01 5.64 0.85", "Ge 5.95 0.03 2.04", "Ge 2.08 0.03 2.04", "Ge 5.30 2.42 2.10", "Ge 2.73 2.42 2.10", "Ge 4.01 9.09 3.13", "Ge 4.01 6.59 3.14", "Ge 8.03 6.39 3.16", "Ge 8.03 8.87 3.19", "Ge 2.09 3.25 4.35", "Ge 5.93 3.25 4.35", "Ge 10.08 5.71 4.35", "Ge 5.98 5.71 4.35", "Ge 8.03 2.44 5.40", "Ge 4.01 9.82 5.45", "Ge 8.03 9.76 5.48", "Ge 4.01 2.39 5.61", "Ge 6.00 8.99 6.62", "Ge 10.05 8.99 6.62", "Ge 10.06 6.53 6.69", "Ge 6.00 6.53 6.69", "Ge 8.03 3.25 7.76", "Ge 8.03 5.70 7.79", "Ge 4.01 3.22 7.90", "Ge 4.01 5.67 7.90", "Ge 6.00 9.81 8.91", "Ge 10.06 9.81 8.91", "Ge 6.06 2.45 9.01", "Ge 1.97 2.45 9.01", "Ge 8.03 8.97 9.97", "Ge 4.01 8.92 10.03", "Ge 8.03 6.52 10.10", "Ge 4.01 6.49 10.27", "Ge 1.96 3.29 11.36", "Ge 6.07 3.29 11.36", "Ge 6.10 5.76 11.43", "Ge 9.96 5.76 11.43", "Ge 4.01 0.05 12.19", "Ge 4.01 9.68 12.30", "Ge 4.01 2.48 12.41", "Ge 8.03 2.32 12.46", "Ge 9.95 9.10 13.47", "Ge 6.10 9.10 13.47", "Ge 9.32 6.71 13.68", "Ge 6.74 6.71 13.68", "Ge 4.01 2.40 14.87", "Ge 8.03 2.24 14.90", "Ge 2.05 0.94 15.29", "Ge 5.97 0.94 15.29", "Ge 6.13 5.70 15.89", "Ge 9.93 5.70 15.89", "Ge 4.01 4.43 16.30", "Ge 8.03 4.19 16.33", "Ge 6.09 9.81 17.53", "Ge 9.96 9.81 17.53", "Ge 6.75 7.41 17.59", "Ge 9.31 7.41 17.59", "Ge 8.03 0.74 18.62", "Ge 8.03 3.24 18.63", "Ge 4.01 3.44 18.65", "Ge 4.01 0.96 18.68", "Ge 9.95 6.58 19.83", "Ge 6.11 6.58 19.83", "Ge 1.96 4.12 19.84", "Ge 6.06 4.12 19.84", "Ge 4.01 7.39 20.89", "Ge 8.03 0.01 20.94", "Ge 4.01 0.08 20.97", "Ge 8.03 7.44 21.09", "Ge 6.04 0.84 22.11", "Ge 1.99 0.84 22.11", "Ge 1.98 3.30 22.17", "Ge 6.05 3.30 22.17", "Ge 4.01 6.58 23.25", "Ge 4.01 4.13 23.28", "Ge 8.03 6.61 23.39", "Ge 8.03 4.16 23.39", "Ge 6.04 0.02 24.40", "Ge 1.99 0.02 24.40", "Ge 5.99 7.38 24.50", "Ge 10.07 7.38 24.50", "Ge 4.01 0.86 25.46", "Ge 8.03 0.91 25.52", "Ge 4.01 3.31 25.59", "Ge 8.03 3.34 25.75", "Ge 10.08 6.54 26.84", "Ge 5.97 6.54 26.84", "Ge 5.94 4.08 26.92", "Ge 2.08 4.08 26.92", "Ge 8.03 9.78 27.67", "Ge 8.03 0.15 27.79", "Ge 8.03 7.35 27.90", "Ge 4.01 7.52 27.95", "Ge 2.09 0.74 28.96", "Ge 5.94 0.74 28.96", "Ge 2.73 3.13 29.17", "Ge 5.30 3.13 29.17", "Ge 8.03 7.43 30.36", "Ge 4.01 7.59 30.38", "Ge 6.07 8.89 30.78", "Ge 9.99 8.89 30.78"]}, "run_times": ["search for the boundary's low forms, on Tersoff's potential for silicon (in LAMMPS) and the learned potential PET-MAD, 3 runs: 1,235 to 1,437 s each on 16 vCPUs (AMD EPYC, Intel Xeon).", "search for the boundary's low forms, on Kumagai's potential for silicon (in LAMMPS) and the learned potential PET-MAD, 2 runs: 1,259 to 1,459 s each on 16 vCPUs (AMD EPYC).", "r²SCAN relaxation of the bulk, in our DFT code (2 atoms): 6 s on 16 vCPUs (AMD EPYC).", "r²SCAN relaxation of one form of the boundary, with single points of it and of the perfect crystal, in our DFT code, 2 runs (104 atoms): 107 to 129 s each on 16 vCPUs (AMD EPYC).", "search for the boundary's lowest vacancy and self-interstitial, on the search's potentials (208 atoms): 117 s on 16 vCPUs (AMD EPYC).", "r²SCAN relaxation of the boundary's supercell, in our DFT code, 2 runs (208 atoms): 63 to 72 s each on 16 vCPUs (AMD EPYC).", "search for the weakest cut, on the learned potential PET-MAD (104 atoms): 91 s on 16 vCPUs (Intel Xeon).", "r²SCAN relaxation and single point of the cleaved cell, in our DFT code, 2 runs (104 atoms): 463 to 547 s each on 16 vCPUs (AMD EPYC).", "r²SCAN single points of the bicrystal and the perfect crystal, in our DFT code, 2 runs (104 atoms): 218 to 221 s each on 16 vCPUs (AMD EPYC).", "HSE06 relaxation of the bulk, in our DFT code (2 atoms): 26 s on 16 vCPUs (AMD EPYC).", "HSE06 single points of the bicrystal and the perfect crystal, in our DFT code (104 atoms): 34 s on one H200.", "HSE06 single point of the cleaved cell, in our DFT code (104 atoms): 32 s on one H200.", "PBEsol relaxation of the bulk, in our DFT code (2 atoms): 5 s on 16 vCPUs (AMD EPYC).", "PBEsol single points of the bicrystal and the perfect crystal, in our DFT code (104 atoms): 165 s on 16 vCPUs (AMD EPYC).", "PBEsol single point of the cleaved cell, in our DFT code (104 atoms): 309 s on 16 vCPUs (AMD EPYC)."]}